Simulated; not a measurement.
{"reaction": "Hf(MeCp)2(CH3)2 + cyclo[OSiH2OSiH2OSiH2] → Hf(OSiH2OSiH2OSiH2(cyclo[C(CH3)CHCHCHCH]))(MeCp)(CH3)2", "site": "cyclo[OSiH2OSiH2OSiH2] stands for a siloxane ring of three Si. The surface is silica.", "what": "Exchange, which opens the ring. It breaks Hf–C and Si–O, and makes Hf–O and Si–C.", "abbreviations": {"MeCp": "methylcyclopentadienyl, C6H7"}, "about": "In area-selective deposition, unwanted growth often starts at a few sites or flaws of the surface that should stay bare. This is one first reaction at such a site, of a precursor, a fragment of one, an inhibitor, a co-reactant or a by-product. The second reactant is a small molecule that stands for one site of a surface, and its other groups only cap the bonds that would go on into the solid. It's free in the gas, so it lacks the solid's stiffness, crowding and neighbouring sites, and a cap that bends round and binds can set a value or a trend. Each molecule is taken as a monomer, though some dimerise, as many of Al's do. The entropies and rates are those of two free molecules, so they don't give a chance of sticking to a surface. The reaction was listed by rule, so the same pair may react faster in another way, and its molecules may never have been made. A complex may be held by a cap, and needn't be the lowest. Formulas show which atoms were joined at the start, and no multiple bonds.", "method": {"program": "PySCF 2.15.1, in Gaussian basis sets with density fitting. Elements beyond Kr have scalar-relativistic core potentials, and lighter ones no relativity.", "search": "The learned potential OrbMol-v2 searched each molecule's shapes, conformers and spins. It sought the path from random guesses with the bonds half made, and by drawing the free molecules together, and followed each saddle down on both sides. Isomers of one complex are taken to interconvert freely.", "structures": "The lowest few forms of each molecule and the lowest path's saddles were relaxed in ωB97X-D3(BJ), in def2-TZVP with def2-SVP on C and H. So were that path's intermediates, and the reactants' complex and the deepest one where the potential binds them by over 34 kJ/mol, in one whole spin. That functional also gave the harmonic vibrations (by finite differences), the dipoles, the Mayer bond orders and the Hirshfeld charges, whose free atoms are spherical, spin-restricted Hartree–Fock ones.", "energies": "Single points on those structures in def2-TZVPD, with no counterpoise correction. ωB97M-V is the main method, and each molecule has the spin that is lowest in it. Open shells are unrestricted, and so is a singlet saddle, pair's complex or molecule with a partly filled d shell, where ωB97X-D3(BJ) finds that lower. Those states were tested for stability only in that functional, from which the others start. The d⁰ molecules of Cr, Ru and Os were tested too, unless a doubt says otherwise, but are taken as open shells only where all four functionals prefer that by 8 kJ/mol or more, since exact exchange favours it. Other singlet molecules are restricted and untested. r²SCAN has no exact exchange, and usually puts barriers too low. Spin–orbit coupling is left out, but for the levels of free O, OH and halogen atoms, which are from separate first-order PBE0 runs in our DFT code.", "thermal_terms": "Ideal gases at 1 bar, of rigid rotors with unscaled harmonic vibrations, each in one conformer. The entropy of modes under about 100 cm⁻¹ is damped by Grimme's formula. All the methods share these terms.", "rates": "Transition-state theory from the free reactants over each saddle, with Eckart's tunnelling. That is in series with their meeting, as hard spheres 5 Å across, and with the products' parting, by detailed balance with such a meeting (or for a single product, with its falling apart at kT/h). They're forward rates, in the limit of high pressure, with any complex in a steady state. An error of 10 kJ/mol changes one eightfold at 300 °C. The shared entropies' error can be tenfold too, and isn't in the spread."}, "known_errors": ["Against measurements on small molecules, ωB97M-V missed three of our five marks. Its reaction enthalpies are off by 7 kJ/mol on average (8%) in 27 cases with no transition metal, which passed, and by 20 (24%) in 14 with one, which missed. Its 16 rates of abstraction are off threefold on average, which passed. Its 12 other rates are off twentyfold, and their changes between like cases by 106%, which missed. The worst are its only two of transition metals: Ti(NMe2)4 with NH3 is ten million times too slow, for no known reason, and Fe(CO)4 with H2, which changes spin, 20,000 times too fast. Its 20 activation energies are off by 7 kJ/mol (42%), which missed. In that order CCSD(T), which lacks that Ti case, is off by 6%, 16%, elevenfold, eightfold and 21%. Four more cases have no calculated rate. Nearly all the rates are of silanes and germanes, and none is of Mo, W, Ru, Rh or Ir, nor of an exchange between centres, a silylation, an addition to an oxo or a transfer of O.", "In 47 random cases with a rate, most of them small, a separate search from other random starts gave one over ten times higher in 1 (2%), by 300,000 times, and over ten times lower in 2.", "DFT refines only the potential's lowest saddle for a stage, unless that fails. ", "No site's model was checked against a measurement on a surface. So a small difference between two sites may be chance."], "molecules": {"Hf(MeCp)2(CH3)2": {"spin": "singlet", "reacting_bonds": ["Hf–C 2.49 Å, order 0.36; summed over that group's 5 donor atoms, 1.62"], "charges_e": ["Hf +0.53"], "dipole_D": 1.94, "symmetry_number": 2}, "cyclo[OSiH2OSiH2OSiH2]": {"spin": "singlet", "reacting_bonds": ["Si–O 1.64 Å, order 1.11"], "charges_e": ["Si +0.51"], "dipole_D": 0.0, "symmetry_number": 6}, "Hf(OSiH2OSiH2OSiH2(cyclo[C(CH3)CHCHCHCH]))(MeCp)(CH3)2": {"spin": "singlet", "reacting_bonds": ["Hf–O 1.96 Å, order 0.92", "Si–C 1.90 Å, order 0.86"], "charges_e": ["Hf +0.67", "Si +0.40"], "dipole_D": 1.34, "symmetry_number": 1}}, "the_parted_bond_in_the_product": "Hf–C 4.52 Å, order 0.00", "reaction_enthalpy_at_298_K_kJ_mol": {"ωB97M-V": 59.7, "PW6B95-D3(BJ)": 63.5, "PBE0-D3(BJ)": 50.4, "r²SCAN-D4": 52.5, "range": "13.1 kJ/mol, 23% of their mean size", "signs": "agree"}, "of_which_zero_point_kJ_mol": -5.4, "reaction_entropy_at_298_K_J_mol_K": -142.6, "ωB97M-V_reaction_free_energy_at_1_bar_kJ_mol": {"100 °C": 114.3, "200 °C": 130.5, "300 °C": 146.7, "400 °C": 162.8}, "paths": [{"whole_spin": "singlet", "tries": 160, "path": "The lowest that one search found. A lower one may exist.", "another_search": "Those tries were in two searches, and the other's path is 0.2 powers of ten slower at 300 °C in ωB97M-V.", "stages": [{"saddle_between": "the reactants' complex and the product, by descents on the potential, whose saddle is like this one", "imaginary_mode_cm-1": "127i", "enthalpy_over_the_free_reactants_at_298_K_kJ_mol": {"ωB97M-V": 179.8, "PW6B95-D3(BJ)": 171.1, "PBE0-D3(BJ)": 175.0, "r²SCAN-D4": 178.1, "range": "8.7 kJ/mol, 5% of their mean size", "signs": "agree"}, "of_which_zero_point_kJ_mol": 3.8, "entropy_at_298_K_J_mol_K": -205.3, "parting": ["Hf–C 2.73 Å, order 0.27; summed over that group's 5 donor atoms, 0.44", "Si–O 1.83 Å, order 0.64"], "forming": ["Hf–O 2.25 Å, order 0.34", "Si–C 2.05 Å, order 0.72"], "other_bonds_between_the_two": ["Hf–Si 2.99 Å, order 0.20", "Hf–H 2.21 Å, order 0.23"], "charge_on_the_first_reactants_atoms_e": 0.14, "structure_Å": "Hf 0.00 0.00 0.00; C 0.30 -1.94 1.08; H -0.45 -2.71 0.87; H 1.29 -2.36 0.82; H 0.31 -1.77 2.17; C 2.04 0.71 0.64; H 2.74 -0.13 0.47; H 2.46 1.59 0.14; H 2.05 0.91 1.73; C -3.43 2.82 1.41; H -3.67 3.80 0.98; H -4.00 2.06 0.86; H -3.78 2.81 2.46; C -1.93 2.53 1.35; C -0.98 3.37 2.10; H -1.13 3.67 3.14; C 0.14 3.60 1.36; H 1.05 4.10 1.69; C -0.05 3.01 0.05; H 0.67 3.05 -0.77; C -1.29 2.40 0.02; H -1.79 2.00 -0.85; C 2.59 0.62 -2.47; H 2.59 1.70 -2.26; H 3.35 0.16 -1.83; H 2.88 0.48 -3.52; C 1.23 0.02 -2.23; C 0.95 -1.33 -1.90; H 1.70 -2.09 -1.66; C -0.45 -1.52 -1.92; H -0.97 -2.45 -1.70; C -1.05 -0.29 -2.24; H -2.12 -0.09 -2.33; C -0.02 0.67 -2.42; H -0.15 1.72 -2.69; O -3.15 -2.43 1.54; Si -3.32 -1.17 0.52; H -4.60 -0.48 0.76; H -3.24 -1.66 -0.88; O -2.11 -0.06 0.76; Si -1.69 0.75 2.35; H -2.04 1.49 3.60; H -0.20 0.68 2.09; O -2.04 -0.69 3.17; Si -2.59 -2.21 3.08; H -3.72 -2.40 4.02; H -1.53 -3.21 3.35"}]}], "rates": {"°C": [100, 200, 300, 400], "log10_rate_constant_cm3_per_molecule_and_s": {"ωB97M-V": [-42.3, -36.7, -33.1, -30.5], "PW6B95-D3(BJ)": [-41.1, -35.8, -32.3, -29.8], "PBE0-D3(BJ)": [-41.6, -36.2, -32.7, -30.1], "r²SCAN-D4": [-42.1, -36.6, -32.9, -30.4], "range": [1.2, 0.9, 0.8, 0.7]}, "ωB97M-V_log10_chance_per_collision": [-32.6, -27.1, -23.5, -21.0], "ωB97M-V_limited_at_300_°C_by": "a saddle", "ωB97M-V_tunnelling_factor_at_the_highest_saddle": [1.0, 1.0, 1.0, 1.0]}, "doubts": ["Some of these results are doubtful; see the notes after them."], "notes_on_the_results": {"doubts": ["The highest saddle is also held by another of the model's groups (Hf–H 2.21 Å, order 0.23). Unless that is a neighbouring group of the site itself, a surface may not offer it, so the saddle may lie too low."]}, "run_times": ["search over shapes, conformers and spins, with the learned potential OrbMol-v2, 2 runs (35 to 47 atoms): 327 to 596 s each on 16 vCPUs (AMD EPYC).", "ωB97X-D3(BJ) relaxations and vibrations, and single points in four functionals, in PySCF (35 atoms): 4,568 s on 16 vCPUs (AMD EPYC).", "search over shapes, conformers and spins, with the learned potential OrbMol-v2 (12 atoms): 23 s on 4 vCPUs (Intel Xeon).", "ωB97X-D3(BJ) relaxations and vibrations, and single points in four functionals, in PySCF (12 atoms): 376 s on 8 vCPUs (AMD EPYC).", "ωB97X-D3(BJ) relaxations and vibrations, and single points in four functionals, in PySCF (47 atoms): 20,879 s on 32 vCPUs (Intel Xeon).", "search for a reaction's path, with the learned potential OrbMol-v2 (47 atoms): 5,402 s on 16 vCPUs (AMD EPYC).", "ωB97X-D3(BJ) saddle search and vibrations, and single points in four functionals, in PySCF, 2 runs (47 atoms): 12,382 to 22,081 s each on 32 vCPUs (AMD EPYC, Intel Xeon).", "search for a reaction's path, with the learned potential OrbMol-v2 (47 atoms): 2,425 s on 32 vCPUs (Intel Xeon)."]}